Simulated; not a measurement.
{"formula": "SrAl2(SeO3)4", "space_group": "P-1", "property": "orbital make-up of the electronic states", "method": {"name": "r²SCAN, with Löwdin's projections of the states", "program": "our DFT code", "known_error": "In our tests on 61 crystals, our DFT code and VASP agreed within 0.05 eV on a centre and 1 point on a share nine times in ten, but another choice of orbitals often changes a share by 10 to 60% of itself, and typically moves a centre by 0.1 eV, or by 0.3 for an early metal's d and 0.7 for a metal's p."}, "notes": ["Our DFT code projects the states on free atoms' orbitals, made orthogonal by Löwdin's method, and our own script averages over energy, so counts and shares are approximate.", "A shell's centre is the mean energy of the middle 80% of its filled states, over all its element's atoms, and its marks are the means around their 10% and 90% points. Its count includes its share of the bonds, so a formally empty shell has one too.", "What a shell has below the lowest energy that is counted, as in the 2s bands of N, O and F, is left out, so its count can be short.", "Energies are from the valence-band top, and states are counted down to −12 eV. A shell may have gaps between its marks, so its centre is a mean and needn't be a level. Weight in a distant band can pull a mark far out, and the centre too.", "The shares of the highest filled and the lowest empty state are means over any states that are degenerate with them. Those within 0.3 eV can differ, since a flatter band nearby can outweigh that state.", "The rest of the states lies in shells that aren't named, such as most elements' outer s, or in no orbital, as between the atoms. Most metals' empty p shells aren't projected on, so their neighbours' counts and shares take in part of that weight.", "The empty d shell of Sr is projected on for the shares, and not for the counts.", "The d shell of Sr is wide enough to take in part of the neighbours' states, so its weight in the filled states can be too high.", "These states are calculated without spin–orbit coupling, which would split Se 4p.", "The remaining notes are on the crystal's structure and ground state.", "The gap in r²SCAN is typically 20 to 30% too narrow, by our tests."], "values": {"filled_shells": {"Al 3p": {"electrons_per_atom": 0.8, "centre_eV": -4.98, "lower_mark_eV": -9.1, "upper_mark_eV": -2.0}, "Se 4p": {"electrons_per_atom": 2.1, "centre_eV": -4.94, "lower_mark_eV": -6.7, "upper_mark_eV": -1.1}, "O 2p": {"electrons_per_atom": 5.0, "centre_eV": -2.8, "lower_mark_eV": -6.6, "upper_mark_eV": -0.7}}, "shares_within_0.3_eV_of_the_valence_band_top_percent": {"O 2p": 75, "Se 4p": 12, "Sr 4d": 1, "Al 3p": 1, "the rest": 11}, "shares_within_0.3_eV_of_the_conduction_band_bottom_percent": {"Se 4p": 51, "O 2p": 25, "Sr 4d": 4, "Al 3p": 1, "the rest": 18}, "shares_of_the_highest_filled_state_percent": {"O 2p": 73, "Se 4p": 12, "Sr 4d": 2, "Al 3p": 2, "the rest": 11}, "shares_of_the_lowest_empty_state_percent": {"Se 4p": 51, "O 2p": 25, "Sr 4d": 4, "Al 3p": 1, "the rest": 19}}, "structure": {"cell": {"a": 5.09, "b": 6.76, "c": 14.757, "alpha": 86.27, "beta": 89.43, "gamma": 84.67}, "sites": [["Sr", "2i", 0.0736, 0.0087, 0.2511], ["Al", "1a", 0, 0, 0], ["Al", "1b", 0, 0, 0.5], ["Al", "2i", 0.4661, 0.4981, 0.2489], ["Se", "2i", 0.0304, 0.5566, 0.6219], ["Se", "2i", 0.0368, 0.4441, 0.8798], ["Se", "2i", 0.4627, 0.2024, 0.5828], ["Se", "2i", 0.4863, 0.2005, 0.0809], ["O", "2i", 0.0036, 0.2738, 0.9668], ["O", "2i", 0.0639, 0.7227, 0.5331], ["O", "2i", 0.134, 0.6468, 0.2068], ["O", "2i", 0.2037, 0.0622, 0.6003], ["O", "2i", 0.2044, 0.6474, 0.7076], ["O", "2i", 0.2139, 0.9281, 0.897], ["O", "2i", 0.2863, 0.3812, 0.3471], ["O", "2i", 0.2872, 0.9828, 0.4192], ["O", "2i", 0.293, 0.008, 0.078], ["O", "2i", 0.359, 0.3923, 0.8517], ["O", "2i", 0.4021, 0.2612, 0.1894], ["O", "2i", 0.4997, 0.7415, 0.3072]], "relaxed_in": "r²SCAN", "starting_structure": "a guess, made by putting other elements into another crystal's structure, and relaxing or resizing it with learned potentials"}, "ground_state": {"method": "r²SCAN", "program": "our DFT code", "energy_above_hull_meV_per_atom": 0, "magnetic_order": "none"}, "run_times": {"this_property": ["Our DFT code, r²SCAN single point with density of states, 2 runs (38 atoms, 60 k-points, 396-point k-mesh for the density of states): 2.2 to 2.9 min each on 16 vCPUs (AMD EPYC).", "Of these, the runs added for the analysis of the shells (methods run: r²SCAN) used 36 vCPU-minutes.", "Of these, the runs added for the analysis of the band edges (methods run: r²SCAN) used 47 vCPU-minutes.", "A calculation may also rest on runs that weren't added for it."]}}